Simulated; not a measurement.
{"formula": "Cu4GeP10", "space_group": "R3m", "property": "elastic stiffness", "method": {"name": "r²SCAN, from the stresses under strains of about 1% with the atoms relaxed, at 0 K", "program": "dft", "known_error": "In our tests of r²SCAN on semiconductors and insulators without moments, the bulk modulus was typically 6% from the measured one (167 crystals), and the shear modulus 4%, mostly too high (57). The strained cells have tetrahedra with Blöchl's correction."}, "notes": ["The constants are the independent ones, in Voigt's notation, with x along a and y in the plane of a and b.", "The first three moduli are a polycrystal's, as Hill's means of Reuss's and Voigt's bounds, and they give the sound speeds and the Debye temperature. The hydrostatic bulk modulus is a single crystal's, in the limit of zero pressure. The minimum conductivity is Cahill's estimate of what vibrations alone would carry in the same solid fully disordered, at high temperature, and isn't the crystal's.", "An elastically stable crystal can still have unstable vibrations."], "caution": "The crystal's structure or ground state is in some doubt; see the notes after the results.", "values": {"bulk_modulus_GPa": 56.6, "shear_modulus_GPa": 55.5, "young_modulus_GPa": 125, "poisson_ratio": 0.13, "elastically_stable": true, "elastic_constants_GPa": {"C11": 141, "C12": 22.4, "C13": 7.4, "C33": 152, "C44": 49.4, "C14": 15.9}, "density_g_per_cm3": 3.91, "hydrostatic_bulk_modulus_GPa": 56.6, "bulk_modulus_bounds_GPa": [56.6, 56.6], "shear_modulus_bounds_GPa": [52.8, 58.1], "universal_anisotropy_index": 0.5, "bulk_over_shear_modulus": 1.02, "young_moduli_along_x_y_z_GPa": [130, 130, 152], "linear_compressibilities_along_x_y_z_per_TPa": [5.84, 5.84, 6.0], "longitudinal_sound_speed_km_per_s": 5.78, "transverse_sound_speed_km_per_s": 3.77, "mean_sound_speed_km_per_s": 4.13, "debye_temperature_K": 469, "minimum_lattice_thermal_conductivity_W_per_m_K": 1.1}, "structure": {"cell": {"a": 7.232, "c": 17.896}, "sites": [["Cu", "3a", 0, 0, 0], ["Cu", "9b", 0.1588, 0.8412, 0.2094], ["Ge", "3a", 0, 0, 0.4124], ["P", "3a", 0, 0, 0.8737], ["P", "9b", 0.1629, 0.8371, 0.8326], ["P", "9b", 0.1657, 0.8343, 0.711], ["P", "9b", 0.1704, 0.8296, 0.3331]], "relaxed_in": "r²SCAN", "starting_structure": "a guess, made by putting other elements into another crystal's structure, and relaxing or resizing it with learned potentials"}, "ground_state": {"method": "r²SCAN", "program": "dft", "energy_above_hull_meV_per_atom": 24, "magnetic_order": "none"}, "notes_on_the_results": {"notes": ["The remaining notes are on the crystal's structure and ground state.", "In r²SCAN, a gap as narrow as this crystal's is often half the real one, or less."]}, "run_times": {"this_property": ["r²SCAN relaxation in a fixed cell for the elastic constants, 5 runs (15 atoms, 10×10×10 k-mesh): from 40 s (4 steps) to 96 s (6 steps) on 16 vCPUs (AMD EPYC), summing to 6.7 min.", "r²SCAN single point for the elastic constants (15 atoms, 10×10×10 k-mesh): 19 s on 16 vCPUs (AMD EPYC).", "Together these used 1.9 vCPU-hours."]}}